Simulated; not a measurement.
{"material": "Ibam SiS₂(100) on Fm-3m HfO₂(111)", "family": "junctions of semiconductors and insulators", "design": {"substrate": "HfO2 Fm-3m", "film": "SiS2", "fit": 1}, "method": "One abrupt interface between two stoichiometric slabs in vacuum, at 0 K, with the film strained to the substrate. Indices are on the axes of each space group's standard setting. Each crystal was relaxed beforehand in r²SCAN+rVV10 in VASP. The learned potential PET-MAD ranked its faces and endings, and with D3 chose the arrangement, and but for magnetic metals and some other magnets set the film's thinning and inner displacements and each slab's far face, which DFT holds as they are. r²SCAN+rVV10 in our DFT code (PAW, 480 eV, dipole correction) relaxed up to 6 Å on each side of the interface, and the same atoms of each slab alone, for up to three pairs of endings. The values are those of the pair with the highest work of separation less the cost of its two cuts, which is the potential's less what the bare slabs gain in DFT. Band edges are those of the unstrained bulk crystals in HSE06, plus any spin–orbit shift from r²SCAN in VASP, lined up by the atoms' potentials in each slab's middle, and followed to the interface along any field there.", "check_against_measurements": {"summary": "The valence offsets were compared with published measurements on 103 pairs, whatever face was measured, and the conduction offsets on 40, many of them derived from measured gaps. They were 0.91 and 0.93 eV off (root mean square). Half of the valence offsets were within 0.38 eV, but 19 missed by over 1 eV, and the worst by 3.9 eV. Sorted afterwards, those with a face that is said to be made neutral by a partly filled plane, or with a warning of a field, did no better than predicting no change, and those with a gap of over 6 eV were about 1.2 eV off. The work and the dipole are unchecked. About a fifth of the library was added after this comparison: most of its magnets, ordered alloys and semimetals, every crystal of over 24 atoms, and those with Pr, Nd or a noble gas.", "properties": {"valence offset": {"bar": "missed, with a mean error in a change of 0.92 eV, against a bar of 0.35 and 1.76 for predicting no change", "least_change_taken_as_resolved": "0.95 eV"}, "conduction offset": {"bar": "missed, with a mean error in a change of 0.70 eV, against a bar of 0.35 and 1.42 for predicting no change", "least_change_taken_as_resolved": "0.95 eV"}}}, "known_limit": "Our DFT code often warns that a k-mesh, which is shifted off Γ, lacks the crystal's symmetry. For 107 bulk crystals with that warning, the HSE06 gaps were within 0.1 eV of VASP's. Its effect on the slabs is untested.", "warnings": ["Nothing tests how far the two crystals would react in time, or whether this interface could be grown. Other faces, endings or oxygen contents can give very different values."], "substrate": {"formula": "HfO2", "space_group": "Fm-3m", "lattice_lengths_A": [5.038, 5.038, 5.038], "face": "(111)", "cells_in_the_ending": 1, "outer_planes_before_relaxing": "O, Hf at 0.7 Å, O at 1.5 Å, O at 2.9 Å", "on_the_relaxed_bare_face": "each element's outermost atom lies at a depth of 0.0 Å for O and 0.8 Å for Hf", "hse06_gap_eV": 5.43, "r2scan_rvv10_gap_without_spin_orbit_coupling_eV": 4.29, "spin_orbit_coupling_included": true, "bare_ionisation_energy_eV": 7.87, "bare_electron_affinity_eV": 2.43}, "film": {"formula": "SiS2", "space_group": "Ibam", "lattice_lengths_A": [5.58, 9.494, 5.525], "face": "(100)", "cells_in_the_ending": 1, "outer_planes_before_relaxing": "S₂, Si₂ at 1.2 Å, S₂ at 2.3 Å, S₂ at 2.8 Å", "on_the_relaxed_bare_face": "each element's outermost atom lies at a depth of 0.0 Å for S and 1.2 Å for Si", "note": "The lattice lengths are the unstrained crystal's, and the bare levels the strained film's.", "hse06_gap_eV": 3.88, "r2scan_rvv10_gap_without_spin_orbit_coupling_eV": 3.13, "spin_orbit_coupling_included": false, "bare_ionisation_energy_eV": 6.8, "bare_electron_affinity_eV": 2.93}, "fit": "2 cells of SiS₂(100) on 9 of HfO₂(111), with [011] along [10-1], in 98.9 Å² and 273 atoms; the film is strained by −2.5% and −3.3% in the plane and +1.9% along its normal", "values": {"valence_offset_eV": 0.89, "conduction_offset_eV": -0.66, "work_of_separation_J_per_m2": 0.17, "shortest_distance_across_A": 3.18, "interface_dipole_eV": -0.17, "alignment": "straddling (type I), with the lower conduction edge in SiS₂ and the higher valence edge in SiS₂"}, "standard_errors": {}, "definitions": {"valence_offset_eV": "The film's valence edge less the substrate's.", "conduction_offset_eV": "The film's conduction edge less the substrate's.", "work_of_separation_J_per_m2": "The energy to part the interface into two relaxed slabs, with the film still strained.", "shortest_distance_across_A": "The shortest distance between an atom of the substrate and one of the film.", "interface_dipole_eV": "How far joining raises the film's levels against the substrate's, from where a common vacuum level puts them."}, "search": ["the learned potential PET-MAD, with D3's dispersion, relaxed 32 placings, and has a work of separation of 0.18 J/m² for this one", "HfO₂ ends, before relaxing and in one cell of its face, in O, Hf at 0.7 Å, O at 1.5 Å, O at 2.9 Å", "SiS₂ ends, before relaxing and in one cell of its face, in S₂, Si₂ at 1.2 Å, S₂ at 2.3 Å, S₂ at 2.8 Å"], "other_endings": [], "bonding": "shortest distance across 3.18 Å (S–O, the film's atom first); contacts within 1.17 times their covalent radii and 0.7 Å of both atoms' shortest: none", "structure": {"cell_A": [[10.687, 0.0, 0.0], [-5.344, 9.255, 0.0], [0.0, 0.0, 56.0]], "symbols": "O Hf O O Hf O O Hf O O Hf O O Hf O O Hf O O Hf O O Hf O O Hf O O Hf O O Hf O O Hf O O Hf O O Hf O O Hf O O Hf O O Hf O O Hf O O Hf O O Hf O O Hf O O Hf O O Hf O O Hf O O Hf O O Hf O O Hf O O Hf O O Hf O O Hf O O Hf O O Hf O O Hf O O Hf O O Hf O O Hf O O Hf O O Hf O O Hf O O Hf O O Hf O O Hf O O Hf O O Hf O O Hf O O Hf O O Hf O O Hf O O Hf O O Hf O O Hf O O Hf O O Hf O O Hf O O Hf O O Hf O O Hf O O Hf O O Hf O O Hf O O Hf O O Hf O O Hf O S S Si Si S S S S Si Si S S S S Si Si S S S S Si Si S S S S Si Si S S S S Si Si S S S S Si Si S S S S Si Si S S S S Si Si S S S S Si Si S S S S Si Si S S S S Si Si S S S S Si Si S S S S Si Si S S", "substrate_atoms": 189, "positions_from_the_learned_potential_A": [[0.0, 2.06, 7.27], [5.34, 9.25, 8.07], [1.78, 1.03, 8.8], [5.34, 9.25, 10.2], [1.78, 1.03, 10.95], [-0.0, 2.06, 11.67], [1.78, 1.03, 13.14], [0.0, 2.06, 13.87], [-0.0, 0.0, 14.6], [0.0, 2.06, 16.05], [-0.0, 0.0, 16.78], [1.78, 1.03, 17.51], [-0.0, 0.0, 18.96], [1.78, 1.03, 19.69], [0.0, 2.06, 20.41], [1.78, 1.03, 21.88], [-0.0, 2.06, 22.61], [0.01, 0.0, 23.37], [-0.01, 2.07, 24.76], [5.34, 9.25, 25.5], [1.78, 1.01, 26.24], [-1.78, 5.14, 7.27], [8.9, 3.08, 8.07], [0.0, 4.11, 8.8], [8.91, 3.08, 10.2], [-0.01, 4.11, 10.95], [-1.78, 5.14, 11.67], [-0.0, 4.11, 13.14], [-1.78, 5.14, 13.87], [-1.78, 3.09, 14.6], [-1.78, 5.14, 16.05], [-1.78, 3.09, 16.78], [-0.0, 4.11, 17.51], [-1.78, 3.09, 18.96], [-0.0, 4.11, 19.69], [-1.78, 5.14, 20.41], [0.01, 4.11, 21.88], [-1.78, 5.14, 22.6], [-1.78, 3.09, 23.35], [-1.79, 5.14, 24.77], [8.9, 3.08, 25.48], [0.01, 4.12, 26.31], [-3.56, 8.23, 7.27], [7.12, 6.16, 8.07], [-1.78, 7.2, 8.8], [7.12, 6.17, 10.2], [-1.79, 7.2, 10.95], [-3.56, 8.23, 11.67], [-1.78, 7.2, 13.14], [-3.56, 8.23, 13.87], [-3.56, 6.17, 14.6], [-3.56, 8.23, 16.05], [-3.56, 6.17, 16.78], [-1.78, 7.2, 17.51], [-3.56, 6.17, 18.96], [-1.78, 7.2, 19.69], [-3.56, 8.23, 20.41], [-1.78, 7.2, 21.88], [-3.57, 8.22, 22.61], [-3.55, 6.17, 23.34], [-3.56, 8.2, 24.76], [-3.55, 6.16, 25.48], [-1.77, 7.2, 26.3], [3.56, 2.06, 7.27], [-1.78, 9.25, 8.07], [5.34, 1.03, 8.8], [-1.78, 9.25, 10.2], [5.34, 1.03, 10.95], [3.56, 2.06, 11.67], [5.34, 1.03, 13.14], [3.56, 2.06, 13.87], [3.56, 0.0, 14.6], [3.56, 2.06, 16.05], [3.56, 0.0, 16.78], [5.34, 1.03, 17.51], [3.56, 0.0, 18.96], [5.34, 1.03, 19.69], [3.56, 2.06, 20.41], [5.34, 1.03, 21.88], [3.56, 2.06, 22.61], [3.55, 0.0, 23.35], [3.57, 2.05, 24.76], [-1.78, 9.25, 25.47], [5.36, 1.03, 26.28], [1.78, 5.14, 7.27], [1.78, 3.08, 8.07], [3.56, 4.11, 8.8], [1.78, 3.08, 10.2], [3.56, 4.11, 10.95], [1.78, 5.14, 11.67], [3.56, 4.11, 13.14], [1.78, 5.14, 13.87], [1.78, 3.09, 14.6], [1.78, 5.14, 16.05], [1.78, 3.09, 16.78], [3.56, 4.11, 17.51], [1.78, 3.09, 18.96], [3.56, 4.11, 19.69], [1.78, 5.14, 20.41], [3.56, 4.11, 21.88], [1.78, 5.14, 22.61], [1.78, 3.08, 23.36], [1.77, 5.15, 24.76], [1.78, 3.09, 25.48], [3.58, 4.12, 26.24], [0.0, 8.23, 7.27], [-0.0, 6.16, 8.07], [1.78, 7.2, 8.8], [0.0, 6.17, 10.2], [1.78, 7.2, 10.95], [-0.0, 8.23, 11.67], [1.78, 7.2, 13.14], [0.0, 8.23, 13.87], [-0.0, 6.17, 14.6], [0.0, 8.23, 16.05], [-0.0, 6.17, 16.78], [1.78, 7.2, 17.51], [-0.0, 6.17, 18.96], [1.78, 7.2, 19.69], [0.0, 8.23, 20.41], [1.78, 7.2, 21.89], [-0.0, 8.22, 22.6], [-0.01, 6.17, 23.35], [-0.01, 8.22, 24.74], [-0.0, 6.17, 25.49], [1.77, 7.22, 26.28], [7.13, 2.06, 7.27], [1.78, 9.25, 8.07], [8.91, 1.03, 8.8], [1.78, 9.25, 10.2], [8.9, 1.03, 10.95], [7.12, 2.06, 11.67], [8.91, 1.03, 13.14], [7.12, 2.06, 13.87], [7.12, 0.0, 14.6], [7.12, 2.06, 16.05], [7.12, 0.0, 16.78], [8.91, 1.03, 17.51], [7.12, 0.0, 18.96], [8.91, 1.03, 19.69], [7.12, 2.06, 20.41], [8.91, 1.03, 21.89], [7.12, 2.06, 22.6], [7.12, 0.01, 23.34], [7.13, 2.07, 24.74], [7.11, 0.0, 25.48], [8.89, 1.03, 26.27], [5.35, 5.14, 7.27], [5.34, 3.08, 8.07], [7.13, 4.11, 8.8], [5.34, 3.08, 10.2], [7.12, 4.11, 10.95], [5.34, 5.14, 11.67], [7.12, 4.11, 13.14], [5.34, 5.14, 13.87], [5.34, 3.09, 14.6], [5.34, 5.14, 16.05], [5.34, 3.09, 16.78], [7.12, 4.11, 17.51], [5.34, 3.09, 18.96], [7.12, 4.11, 19.69], [5.34, 5.14, 20.41], [7.12, 4.11, 21.88], [5.34, 5.14, 22.61], [5.34, 3.1, 23.35], [5.37, 5.16, 24.76], [5.35, 3.09, 25.47], [7.12, 4.1, 26.31], [3.56, 8.23, 7.27], [3.56, 6.16, 8.07], [5.34, 7.2, 8.8], [3.56, 6.17, 10.2], [5.34, 7.2, 10.95], [3.56, 8.23, 11.67], [5.34, 7.2, 13.14], [3.56, 8.23, 13.87], [3.56, 6.17, 14.6], [3.56, 8.23, 16.05], [3.56, 6.17, 16.78], [5.34, 7.2, 17.51], [3.56, 6.17, 18.96], [5.34, 7.2, 19.69], [3.56, 8.23, 20.41], [5.34, 7.2, 21.89], [3.56, 8.23, 22.61], [3.57, 6.16, 23.36], [3.55, 8.23, 24.75], [3.56, 6.17, 25.49], [5.32, 7.22, 26.27], [4.16, 7.85, 48.73], [4.82, 4.38, 48.72], [3.15, 3.8, 47.54], [1.82, 1.49, 47.55], [3.48, 2.07, 46.37], [0.15, 0.91, 46.37], [6.85, 3.21, 45.8], [2.13, 9.02, 45.79], [0.48, 8.43, 44.6], [7.16, 1.49, 44.6], [8.81, 2.08, 43.41], [5.51, 0.9, 43.41], [4.18, 7.84, 42.95], [4.8, 4.4, 42.95], [3.15, 3.81, 41.76], [1.82, 1.49, 41.76], [3.47, 2.08, 40.57], [0.17, 0.9, 40.56], [6.85, 3.21, 40.11], [2.13, 9.03, 40.11], [0.48, 8.43, 38.91], [7.16, 1.49, 38.92], [8.81, 2.08, 37.72], [5.52, 0.9, 37.72], [4.18, 7.84, 37.27], [4.8, 4.4, 37.27], [3.15, 3.81, 36.07], [1.82, 1.49, 36.07], [3.47, 2.08, 34.88], [0.17, 0.9, 34.88], [6.82, 3.24, 34.39], [2.09, 9.05, 34.43], [0.46, 8.45, 33.22], [7.14, 1.51, 33.22], [8.81, 2.07, 32.05], [5.51, 0.91, 32.0], [4.3, 7.79, 31.62], [4.57, 4.27, 31.37], [2.92, 3.97, 30.04], [1.58, 1.62, 30.04], [3.15, 2.28, 28.78], [2.86, 5.83, 29.04], [1.49, 3.22, 48.73], [-3.19, 9.01, 48.72], [-4.86, 8.43, 47.54], [4.49, 6.12, 47.55], [6.15, 6.7, 46.37], [2.82, 5.54, 46.37], [-1.17, 7.84, 45.8], [-0.54, 4.4, 45.79], [-2.19, 3.81, 44.6], [-0.86, 6.12, 44.6], [0.8, 6.71, 43.41], [-2.51, 5.53, 43.41], [1.51, 3.21, 42.95], [-3.21, 9.03, 42.95], [-4.86, 8.43, 41.76], [4.49, 6.12, 41.76], [6.14, 6.71, 40.57], [2.84, 5.53, 40.56], [-1.16, 7.84, 40.11], [-0.54, 4.4, 40.11], [-2.19, 3.81, 38.91], [-0.85, 6.12, 38.92], [0.79, 6.71, 37.72], [-2.5, 5.53, 37.72], [1.51, 3.21, 37.27], [-3.21, 9.03, 37.27], [-4.86, 8.43, 36.07], [4.49, 6.12, 36.07], [6.14, 6.71, 34.88], [2.84, 5.53, 34.88], [-1.21, 7.86, 34.38], [-0.53, 4.4, 34.43], [-2.18, 3.81, 33.23], [-0.85, 6.12, 33.23], [0.8, 6.72, 32.05], [-2.48, 5.52, 32.02], [1.13, 3.44, 31.06], [2.15, 0.05, 31.36], [-4.82, 8.42, 30.34], [4.52, 6.11, 30.35], [6.31, 6.62, 29.32], [-0.06, 0.74, 29.03]], "relaxed_positions_A": [[0.0, 2.06, 7.27], [5.34, 9.25, 8.07], [1.78, 1.03, 8.8], [5.34, 9.25, 10.2], [1.78, 1.03, 10.95], [-0.0, 2.06, 11.67], [1.78, 1.03, 13.14], [0.0, 2.06, 13.87], [0.0, 0.0, 14.6], [0.0, 2.06, 16.05], [0.0, 0.0, 16.78], [1.78, 1.03, 17.51], [0.0, 0.0, 18.96], [1.78, 1.03, 19.69], [0.0, 2.06, 20.41], [1.78, 1.03, 21.88], [-0.0, 2.06, 22.62], [0.01, 0.0, 23.36], [-0.01, 2.07, 24.76], [5.34, 9.25, 25.5], [1.78, 1.01, 26.25], [-1.78, 5.14, 7.27], [8.9, 3.08, 8.07], [0.0, 4.11, 8.8], [8.91, 3.08, 10.2], [-0.01, 4.11, 10.95], [-1.78, 5.14, 11.67], [0.0, 4.11, 13.14], [-1.78, 5.14, 13.87], [-1.78, 3.09, 14.6], [-1.78, 5.14, 16.05], [-1.78, 3.09, 16.78], [0.0, 4.11, 17.51], [-1.78, 3.09, 18.96], [0.0, 4.11, 19.69], [-1.78, 5.14, 20.41], [0.0, 4.11, 21.88], [-1.78, 5.14, 22.61], [-1.78, 3.09, 23.35], [-1.78, 5.14, 24.77], [8.9, 3.08, 25.49], [0.01, 4.11, 26.3], [-3.56, 8.23, 7.27], [7.12, 6.16, 8.07], [-1.78, 7.2, 8.8], [7.12, 6.17, 10.2], [-1.79, 7.2, 10.95], [-3.56, 8.23, 11.67], [-1.78, 7.2, 13.14], [-3.56, 8.23, 13.87], [-3.56, 6.17, 14.6], [-3.56, 8.23, 16.05], [-3.56, 6.17, 16.78], [-1.78, 7.2, 17.51], [-3.56, 6.17, 18.96], [-1.78, 7.2, 19.69], [-3.56, 8.23, 20.41], [-1.78, 7.2, 21.88], [-3.56, 8.23, 22.62], [-3.55, 6.16, 23.35], [-3.56, 8.21, 24.76], [-3.55, 6.17, 25.49], [-1.78, 7.2, 26.3], [3.56, 2.06, 7.27], [-1.78, 9.25, 8.07], [5.34, 1.03, 8.8], [-1.78, 9.25, 10.2], [5.34, 1.03, 10.95], [3.56, 2.06, 11.67], [5.34, 1.03, 13.14], [3.56, 2.06, 13.87], [3.56, 0.0, 14.6], [3.56, 2.06, 16.05], [3.56, 0.0, 16.78], [5.34, 1.03, 17.51], [3.56, 0.0, 18.96], [5.34, 1.03, 19.69], [3.56, 2.06, 20.41], [5.34, 1.03, 21.88], [3.56, 2.06, 22.61], [3.56, -0.0, 23.35], [3.57, 2.05, 24.76], [-1.78, 9.25, 25.48], [5.35, 1.02, 26.27], [1.78, 5.14, 7.27], [1.78, 3.08, 8.07], [3.56, 4.11, 8.8], [1.78, 3.08, 10.2], [3.56, 4.11, 10.95], [1.78, 5.14, 11.67], [3.56, 4.11, 13.14], [1.78, 5.14, 13.87], [1.78, 3.09, 14.6], [1.78, 5.14, 16.05], [1.78, 3.09, 16.78], [3.56, 4.11, 17.51], [1.78, 3.09, 18.96], [3.56, 4.11, 19.69], [1.78, 5.14, 20.41], [3.56, 4.11, 21.88], [1.78, 5.14, 22.62], [1.78, 3.08, 23.36], [1.77, 5.14, 24.76], [1.78, 3.08, 25.49], [3.58, 4.12, 26.25], [0.0, 8.23, 7.27], [-0.0, 6.16, 8.07], [1.78, 7.2, 8.8], [0.0, 6.17, 10.2], [1.78, 7.2, 10.95], [-0.0, 8.23, 11.67], [1.78, 7.2, 13.14], [0.0, 8.23, 13.87], [0.0, 6.17, 14.6], [0.0, 8.23, 16.05], [0.0, 6.17, 16.78], [1.78, 7.2, 17.51], [0.0, 6.17, 18.96], [1.78, 7.2, 19.69], [0.0, 8.23, 20.41], [1.78, 7.2, 21.89], [-0.0, 8.23, 22.61], [-0.0, 6.17, 23.35], [-0.01, 8.22, 24.75], [-0.0, 6.17, 25.49], [1.77, 7.21, 26.27], [7.13, 2.06, 7.27], [1.78, 9.25, 8.07], [8.91, 1.03, 8.8], [1.78, 9.25, 10.2], [8.9, 1.03, 10.95], [7.12, 2.06, 11.67], [8.91, 1.03, 13.14], [7.12, 2.06, 13.87], [7.12, 0.0, 14.6], [7.12, 2.06, 16.05], [7.12, 0.0, 16.78], [8.91, 1.03, 17.51], [7.12, 0.0, 18.96], [8.91, 1.03, 19.69], [7.12, 2.06, 20.41], [8.91, 1.03, 21.89], [7.13, 2.06, 22.61], [7.12, 0.0, 23.35], [7.13, 2.07, 24.75], [7.12, 0.0, 25.48], [8.89, 1.03, 26.27], [5.35, 5.14, 7.27], [5.34, 3.08, 8.07], [7.13, 4.11, 8.8], [5.34, 3.08, 10.2], [7.12, 4.11, 10.95], [5.34, 5.14, 11.67], [7.12, 4.11, 13.14], [5.34, 5.14, 13.87], [5.34, 3.09, 14.6], [5.34, 5.14, 16.05], [5.34, 3.09, 16.78], [7.12, 4.11, 17.51], [5.34, 3.09, 18.96], [7.12, 4.11, 19.69], [5.34, 5.14, 20.41], [7.12, 4.11, 21.88], [5.34, 5.14, 22.61], [5.34, 3.09, 23.35], [5.36, 5.15, 24.76], [5.35, 3.09, 25.48], [7.12, 4.11, 26.3], [3.56, 8.23, 7.27], [3.56, 6.16, 8.07], [5.34, 7.2, 8.8], [3.56, 6.17, 10.2], [5.34, 7.2, 10.95], [3.56, 8.23, 11.67], [5.34, 7.2, 13.14], [3.56, 8.23, 13.87], [3.56, 6.17, 14.6], [3.56, 8.23, 16.05], [3.56, 6.17, 16.78], [5.34, 7.2, 17.51], [3.56, 6.17, 18.96], [5.34, 7.2, 19.69], [3.56, 8.23, 20.41], [5.34, 7.2, 21.89], [3.56, 8.23, 22.62], [3.56, 6.16, 23.36], [3.55, 8.23, 24.75], [3.56, 6.17, 25.5], [5.32, 7.21, 26.27], [4.15, 7.86, 48.68], [4.81, 4.39, 48.67], [3.14, 3.82, 47.5], [1.81, 1.5, 47.5], [3.47, 2.08, 46.32], [0.14, 0.92, 46.32], [6.84, 3.22, 45.75], [2.12, 9.03, 45.74], [0.47, 8.44, 44.55], [7.15, 1.5, 44.55], [8.8, 2.09, 43.36], [5.5, 0.91, 43.36], [4.17, 7.85, 42.91], [4.79, 4.41, 42.91], [3.14, 3.82, 41.71], [1.81, 1.5, 41.71], [3.46, 2.09, 40.52], [0.16, 0.91, 40.52], [6.84, 3.22, 40.06], [2.12, 9.04, 40.06], [0.47, 8.44, 38.87], [7.15, 1.5, 38.87], [8.8, 2.09, 37.67], [5.51, 0.91, 37.67], [4.17, 7.85, 37.22], [4.79, 4.41, 37.22], [3.14, 3.82, 36.02], [1.81, 1.5, 36.03], [3.46, 2.09, 34.83], [0.16, 0.91, 34.83], [6.82, 3.24, 34.37], [2.1, 9.05, 34.41], [0.46, 8.45, 33.2], [7.14, 1.51, 33.2], [8.81, 2.08, 32.02], [5.51, 0.91, 31.98], [4.26, 7.81, 31.6], [4.6, 4.28, 31.38], [2.95, 3.95, 30.07], [1.61, 1.61, 30.06], [3.2, 2.26, 28.81], [2.86, 5.8, 29.05], [1.48, 3.23, 48.68], [-3.2, 9.02, 48.67], [-4.87, 8.44, 47.5], [4.48, 6.13, 47.5], [6.14, 6.71, 46.32], [2.81, 5.55, 46.32], [-1.18, 7.85, 45.75], [-0.55, 4.41, 45.74], [-2.2, 3.82, 44.55], [-0.87, 6.13, 44.55], [0.79, 6.72, 43.36], [-2.52, 5.54, 43.36], [1.5, 3.22, 42.91], [-3.22, 9.04, 42.91], [-4.87, 8.44, 41.71], [4.48, 6.13, 41.71], [6.13, 6.72, 40.52], [2.83, 5.54, 40.52], [-1.17, 7.85, 40.06], [-0.55, 4.41, 40.06], [-2.2, 3.82, 38.87], [-0.86, 6.13, 38.87], [0.78, 6.72, 37.67], [-2.51, 5.54, 37.67], [1.5, 3.22, 37.22], [-3.22, 9.04, 37.22], [-4.87, 8.44, 36.02], [4.48, 6.13, 36.03], [6.13, 6.72, 34.83], [2.83, 5.54, 34.83], [-1.2, 7.87, 34.37], [-0.54, 4.4, 34.41], [-2.19, 3.81, 33.21], [-0.86, 6.13, 33.21], [0.8, 6.72, 32.02], [-2.49, 5.53, 32.01], [1.18, 3.41, 31.1], [2.15, 0.02, 31.37], [-4.83, 8.43, 30.34], [4.52, 6.12, 30.35], [6.29, 6.63, 29.31], [-0.04, 0.76, 29.04]], "largest_force_eV_per_A": 0.029}, "run_times": ["structure search with the learned potential PET-MAD and D3 (273 atoms): 642 s on 16 vCPUs (Intel Xeon).", "r²SCAN+rVV10 potentials and edges of a bulk crystal in our DFT code, 2 runs (3 to 6 atoms): 4 to 7 s each on 16 vCPUs (AMD EPYC, Intel Xeon).", "HSE06 band edges of a bulk crystal in our DFT code, 2 runs (3 to 6 atoms): 7 to 8 s each on 16 vCPUs (AMD EPYC, Intel Xeon).", "r²SCAN+rVV10 relaxation of a slab in our DFT code, 3 runs (84 to 273 atoms): 50 to 917 s each on 16 vCPUs (AMD EPYC).", "r²SCAN+rVV10 single point of a slab in our DFT code, 3 runs (84 to 273 atoms): 29 to 320 s each on 16 vCPUs (AMD EPYC, Intel Xeon)."]}